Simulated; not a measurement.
{"formula": "Cs2MgGeO4", "space_group": "Pc", "property": "effective masses", "method": {"name": "r²SCAN without spin–orbit coupling or phonons, as the bare bands' conductivity masses, averaged over each edge's carriers at 300 K", "program": "The DFT code and BoltzTraP2 26.3.1", "known_error": "We have no test on bands as narrow as its holes', whose masses depend strongly on the functional, and whose real carriers often hop as small polarons, while in our tests the electrons' masses of 12 semiconductors were 8% off HSE06's."}, "notes": ["A carrier's mass is the harmonic mean over directions.", "The distance to the next band is the least at one k-point, among the states within 0.1 eV of the edge.", "The remaining notes are on the crystal's structure and ground state.", "The gap in r²SCAN is typically 20 to 30% too narrow, by our tests."], "values": {"electron_mass_mₑ": 0.38, "electron_masses_by_direction_mₑ": {"at 3° from a": 0.39, "across that direction": 0.38}, "electron_density_of_states_mass_mₑ": 0.38, "effective_density_of_conduction_states_at_300_K_per_cm3": 5.8e+18, "conduction_bottom_at": "Γ", "distance_to_the_next_conduction_band_eV": 1.39, "hole_mass_mₑ": 4.3, "hole_masses_by_direction_mₑ": {"along b": 3.2, "at 6° from the normal to the ab plane": 4.5, "at 6° from a": 6.2}, "hole_density_of_states_mass_mₑ": 5.0, "effective_density_of_valence_states_at_300_K_per_cm3": 2.8e+20, "valence_top_at": "Γ", "distance_to_the_next_valence_band_eV": 0.0}, "structure": {"cell": {"a": 5.924, "b": 5.937, "c": 10.246, "beta": 125.32}, "sites": [["Cs", "2a", 0, 0.2224, 0], ["Cs", "2a", 0.2531, 0.277, 0.7535], ["Mg", "2a", 0.7472, 0.2711, 0.2516], ["Ge", "2a", 0.4967, 0.2287, 0.5014], ["O", "2a", 0.1414, 0.2508, 0.4173], ["O", "2a", 0.6172, 0.0368, 0.0916], ["O", "2a", 0.5484, 0.2545, 0.3496], ["O", "2a", 0.677, 0.439, 0.6471]], "relaxed_in": "r²SCAN", "starting_structure": "a guess, made by putting other elements into another crystal's structure, and relaxing or resizing it with learned potentials"}, "ground_state": {"method": "r²SCAN", "program": "dft", "energy_above_hull_meV_per_atom": 0, "magnetic_order": "none"}, "run_times": {"this_property": ["r²SCAN single point with band energies, 6 runs (16 atoms, 36 k-points): from 8 s (bands at 63 k-points) to 50 s (bands at 262 k-points) on 16 vCPUs, summing to 2.7 min.", "BoltzTraP2, band interpolation and Boltzmann transport (16 atoms, 7 bands, 623 irreducible k-points): 28 s on 4 vCPUs (AMD EPYC).", "Together these used 46 vCPU-minutes."]}}